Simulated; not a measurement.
{"material": "P4/mmm NbRu(101) on Pnma MgB₄(101)", "family": "metals on semiconductors and insulators", "design": {"substrate": "MgB4", "film": "NbRu", "fit": 1}, "method": "One abrupt interface between two stoichiometric slabs in vacuum, at 0 K, with the film strained to the substrate. Indices are on the axes of each space group's standard setting. Each crystal was relaxed beforehand in r²SCAN+rVV10 in VASP. The learned potential PET-MAD ranked its faces and endings, and with D3 chose the arrangement, and but for magnetic metals and some other magnets set the film's thinning and inner displacements and each slab's far face, which DFT holds as they are. r²SCAN+rVV10 in our DFT code (PAW, 480 eV, dipole correction) relaxed up to 6 Å on each side of the interface, and the same atoms of each slab alone, for up to three pairs of endings. The values are those of the pair with the highest work of separation less the cost of its two cuts, which is the potential's less what the bare slabs gain in DFT. Band edges are those of the unstrained bulk crystals in HSE06, plus any spin–orbit shift from r²SCAN in VASP, lined up by the atoms' potentials in each slab's middle, and followed to the interface along any field there.", "check_against_measurements": {"summary": "The barriers were compared with published measurements on 249 pairs, whatever face was measured and with a pair's two barriers related by its measured gap, and were 0.45 eV off for electrons and 0.53 for holes (root mean square), with the largest misses on wide gaps. Their differences between two substrates under one metal beat predicting none, though for electrons only narrowly without the gaps of over 5 eV, but those between two metals on one substrate didn't: they were 0.44 eV off against 0.38, though 70% of those measured at 0.2 eV or more had the right sign. The works were compared with those of 62 pairs, mostly from liquid drops on ceramics or glass and then raised by 28% (the median by which the solid metals' calculated surface energies exceed their liquids' measured surface tensions), and were 0.76 J/m² too high on average, most of all on nitrides, SiC and diamond, and their differences were worse than predicting none (1.04 against 0.54 J/m²). The dipole is unchecked. Where two metals' barriers were calculated to differ by 0.65 eV or more, the measured difference was typically a third of that, so a ranking of metals is the calculation's, and may not hold in real contacts. The 25 electron barriers that were calculated at 0.6 eV or less, with 1.5 eV or more for holes, were 0.5 eV too low on average. About a fifth of the library was added after this comparison: most of its magnets, ordered alloys and semimetals, every crystal of over 24 atoms, and those with Pr, Nd or a noble gas. Eleven electron barriers with those metals, seven of them Cr's, were then 0.77 eV off, or 0.43 without Cr on BN, which was 2.2 eV too low. Three more were stopped unfinished.", "properties": {"electron barrier": {"bar": "missed, with an error in a change of substrate of 0.63 eV, against a bar of 0.40 and 1.31 for predicting no change", "least_change_taken_as_resolved": "0.65 eV"}, "hole barrier": {"bar": "missed, with an error in a change of substrate of 0.80 eV, against a bar of 0.40 and 1.71 for predicting no change", "least_change_taken_as_resolved": "0.8 eV"}}, "failed": {"a barrier's change between two metals on one substrate": "an error of 0.44 eV, against a bar of 0.40 and 0.38 for predicting no change", "work of separation": "an error in a change of 1.04 J/m², against a bar of 0.45 and 0.54 for predicting no change"}}, "known_limit": "Against measurements of liquid metals on crystals with a gap, this method's works of separation did worse than predicting no change. They are those of ideal, clean faces, and can be many times the measured ones, above all on diamond, SiC and nitrides.", "warnings": ["Nothing tests how far the two crystals would react in time, or whether this interface could be grown. Other faces, endings or oxygen contents can give very different values."], "caution": "Some of these results are doubtful; see the notes after them.", "substrate": {"formula": "MgB4", "space_group": "Pnma", "lattice_lengths_A": [5.467, 4.377, 7.393], "face": "(101)", "cells_in_the_ending": 1, "outer_planes_before_relaxing": "MgB, Mg at 0.5 Å, B₃ at 1.0 Å, B₄ at 1.5 Å", "on_the_relaxed_bare_face": "each element's outermost atom lies at a depth of 0.0 Å for Mg and 0.2 Å for B", "hse06_gap_eV": 0.67, "r2scan_rvv10_gap_without_spin_orbit_coupling_eV": 0.44, "spin_orbit_coupling_included": false, "bare_ionisation_energy_eV": 2.86, "bare_electron_affinity_eV": 2.18}, "film": {"formula": "NbRu", "space_group": "P4/mmm", "lattice_lengths_A": [3.039, 3.039, 3.399], "face": "(101)", "cells_in_the_ending": 1, "outer_planes_before_relaxing": "NbRu, NbRu at 2.3 Å", "on_the_relaxed_bare_face": "each element's outermost atom lies at a depth of 0.0 Å for Nb and 0.3 Å for Ru", "note": "The lattice lengths are the unstrained crystal's, and the bare levels the strained film's.", "bare_work_function_eV": 4.57}, "fit": "3 cells of NbRu(101) on 1 of MgB₄(101), with [10-1] along [010], in 40.2 Å² and 136 atoms; the film is strained by +0.9% and −4.0% in the plane and +2.2% along its normal", "values": {"electron_barrier_eV": 0.43, "hole_barrier_eV": 0.24, "work_of_separation_J_per_m2": 2.86, "shortest_distance_across_A": 2.33, "interface_dipole_eV": 1.96}, "standard_errors": {}, "definitions": {"electron_barrier_eV": "The substrate's conduction edge less the Fermi level.", "hole_barrier_eV": "The Fermi level less the substrate's valence edge.", "work_of_separation_J_per_m2": "The energy to part the interface into two relaxed slabs, with the film still strained.", "shortest_distance_across_A": "The shortest distance between an atom of the substrate and one of the film.", "interface_dipole_eV": "How far joining raises the film's levels against the substrate's, from where a common vacuum level puts them."}, "search": ["the learned potential PET-MAD, with D3's dispersion, relaxed 32 placings, and has a work of separation of 3.40 J/m² for this one", "MgB₄ ends, before relaxing and in one cell of its face, in MgB, Mg at 0.5 Å, B₃ at 1.0 Å, B₄ at 1.5 Å", "NbRu ends, before relaxing and in one cell of its face, in NbRu, NbRu at 2.3 Å"], "other_endings": [], "bonding": "shortest distance across 2.33 Å (Ru–B, the film's atom first); contacts within 1.17 times their covalent radii and 0.7 Å of both atoms' shortest: Ru–B 5.0 per nm² at 2.33–2.50 Å, Nb–B 14.9 per nm² at 2.45–2.73 Å, Ru–Mg 7.5 per nm² at 2.48–2.98 Å, Nb–Mg 9.9 per nm² at 2.73–3.18 Å", "structure": {"cell_A": [[4.377, 0.0, 0.0], [0.0, 9.195, 0.0], [0.0, 0.0, 48.0]], "symbols": "B Mg Mg B B B B B B B B B B B B B B Mg Mg B B Mg Mg B B B B B B B B B B B B B B Mg Mg B B Mg Mg B B B B B B B B B B B B B B Mg Mg B B Mg Mg B B B B B B B B B B B B B B Mg Mg B B Mg Mg B B B B B B B B B B B B B B Mg Mg B Nb Ru Nb Ru Nb Ru Nb Ru Nb Ru Nb Ru Nb Ru Nb Ru Nb Ru Nb Ru Nb Ru Nb Ru Nb Ru Nb Ru Nb Ru Nb Ru Nb Ru Nb Ru", "substrate_atoms": 100, "positions_from_the_learned_potential_A": [[1.1, 1.34, 6.93], [3.28, 8.07, 6.95], [1.05, 3.66, 6.84], [3.28, 4.79, 7.61], [4.1, 0.98, 7.66], [2.47, 0.98, 7.66], [1.09, 7.32, 7.87], [1.09, 9.06, 8.09], [4.12, 6.3, 8.15], [2.43, 6.3, 8.15], [0.25, 4.69, 8.82], [1.93, 4.69, 8.81], [3.28, 1.93, 8.99], [3.28, 3.66, 9.05], [0.26, 0.79, 9.41], [1.94, 0.79, 9.41], [1.09, 6.2, 9.38], [3.28, 7.73, 9.98], [1.1, 2.89, 10.25], [3.28, 0.85, 10.44], [1.09, 6.79, 11.02], [3.29, 4.77, 11.13], [1.09, 9.09, 11.54], [3.28, 1.47, 12.05], [4.12, 6.84, 12.07], [2.44, 6.84, 12.07], [1.09, 4.0, 12.37], [1.09, 5.73, 12.51], [4.12, 2.99, 12.62], [2.44, 2.99, 12.62], [0.25, 1.38, 13.24], [1.93, 1.38, 13.24], [3.28, 7.83, 13.35], [3.28, 0.37, 13.49], [0.25, 6.72, 13.79], [1.93, 6.72, 13.79], [1.09, 2.89, 13.81], [3.28, 4.47, 14.32], [1.09, 8.78, 14.71], [3.28, 6.78, 14.83], [1.09, 3.53, 15.43], [3.28, 1.53, 15.54], [1.09, 5.84, 15.93], [3.28, 7.42, 16.45], [4.12, 3.59, 16.46], [2.44, 3.59, 16.46], [1.09, 0.75, 16.77], [1.09, 2.48, 16.91], [4.12, 8.93, 17.02], [2.44, 8.93, 17.02], [0.25, 7.32, 17.64], [1.93, 7.32, 17.64], [3.28, 4.58, 17.75], [3.28, 6.31, 17.88], [0.25, 3.47, 18.19], [1.93, 3.47, 18.19], [1.09, 8.84, 18.21], [3.28, 1.22, 18.72], [1.09, 5.53, 19.11], [3.28, 3.53, 19.22], [1.09, 0.28, 19.82], [3.28, 7.47, 19.94], [1.09, 2.58, 20.33], [3.28, 4.17, 20.84], [4.12, 0.34, 20.86], [2.44, 0.34, 20.86], [1.09, 6.69, 21.16], [1.09, 8.43, 21.3], [4.12, 5.68, 21.41], [2.44, 5.68, 21.41], [0.25, 4.07, 22.03], [1.93, 4.07, 22.03], [3.28, 1.33, 22.14], [3.28, 3.06, 22.28], [0.25, 0.22, 22.59], [1.93, 0.22, 22.59], [1.09, 5.58, 22.6], [3.3, 7.18, 23.11], [1.08, 2.3, 23.53], [3.27, 0.3, 23.62], [1.15, 6.2, 24.22], [3.25, 4.2, 24.34], [1.12, 8.5, 24.7], [3.22, 0.93, 25.24], [4.17, 6.27, 25.23], [2.5, 6.25, 25.26], [1.09, 3.41, 25.66], [1.13, 5.16, 25.73], [4.1, 2.4, 25.84], [2.43, 2.44, 26.0], [0.16, 0.82, 26.42], [1.87, 0.8, 26.42], [3.29, 7.26, 26.54], [3.2, 8.99, 26.71], [0.34, 6.24, 26.92], [1.98, 6.15, 27.05], [1.03, 2.21, 27.17], [4.04, 4.1, 27.35], [0.85, 8.28, 27.69], [3.42, 6.18, 27.99], [1.21, 7.7, 41.16], [3.4, 0.04, 40.92], [3.39, 7.7, 38.79], [1.21, 0.04, 38.89], [1.15, 7.7, 36.51], [3.34, 0.04, 36.51], [2.83, 7.71, 34.3], [0.65, 0.07, 34.1], [0.62, 7.71, 31.93], [2.84, 0.06, 32.0], [2.86, 7.9, 29.66], [0.69, 0.1, 29.94], [1.21, 1.57, 41.16], [3.4, 3.1, 40.92], [3.39, 1.57, 38.79], [1.21, 3.11, 38.89], [1.15, 1.57, 36.51], [3.34, 3.1, 36.51], [2.85, 1.6, 34.29], [0.63, 3.11, 34.06], [0.64, 1.62, 31.86], [2.8, 3.1, 31.84], [3.0, 1.48, 28.48], [0.67, 2.94, 29.52], [1.21, 4.64, 41.16], [3.4, 6.17, 40.92], [3.39, 4.64, 38.79], [1.21, 6.17, 38.89], [1.15, 4.64, 36.51], [3.34, 6.17, 36.51], [2.81, 4.63, 34.23], [0.61, 6.16, 34.06], [0.55, 4.62, 31.82], [2.77, 6.19, 31.87], [2.62, 4.63, 29.59], [0.54, 6.17, 29.75]], "relaxed_positions_A": [[1.1, 1.34, 6.93], [3.28, 8.07, 6.95], [1.05, 3.66, 6.84], [3.28, 4.79, 7.61], [4.1, 0.98, 7.66], [2.47, 0.98, 7.66], [1.09, 7.32, 7.87], [1.09, 9.06, 8.09], [4.12, 6.3, 8.15], [2.43, 6.3, 8.15], [0.25, 4.69, 8.82], [1.93, 4.69, 8.81], [3.28, 1.93, 8.99], [3.28, 3.66, 9.05], [0.26, 0.79, 9.41], [1.94, 0.79, 9.41], [1.09, 6.2, 9.38], [3.28, 7.73, 9.98], [1.1, 2.89, 10.25], [3.28, 0.85, 10.44], [1.09, 6.79, 11.02], [3.29, 4.77, 11.13], [1.09, 9.09, 11.54], [3.28, 1.47, 12.05], [4.12, 6.84, 12.07], [2.44, 6.84, 12.07], [1.09, 4.0, 12.37], [1.09, 5.73, 12.51], [4.12, 2.99, 12.62], [2.44, 2.99, 12.62], [0.25, 1.38, 13.24], [1.93, 1.38, 13.24], [3.28, 7.83, 13.35], [3.28, 0.37, 13.49], [0.25, 6.72, 13.79], [1.93, 6.72, 13.79], [1.09, 2.89, 13.81], [3.28, 4.47, 14.32], [1.09, 8.78, 14.71], [3.28, 6.78, 14.83], [1.09, 3.53, 15.43], [3.28, 1.53, 15.54], [1.09, 5.84, 15.93], [3.28, 7.42, 16.45], [4.12, 3.59, 16.46], [2.44, 3.59, 16.46], [1.09, 0.75, 16.77], [1.09, 2.48, 16.91], [4.12, 8.93, 17.02], [2.44, 8.93, 17.02], [0.25, 7.32, 17.64], [1.93, 7.32, 17.64], [3.28, 4.58, 17.75], [3.28, 6.31, 17.88], [0.25, 3.47, 18.19], [1.93, 3.47, 18.19], [1.09, 8.84, 18.21], [3.28, 1.22, 18.72], [1.09, 5.53, 19.11], [3.28, 3.53, 19.22], [1.09, 0.28, 19.82], [3.28, 7.47, 19.94], [1.09, 2.58, 20.33], [3.28, 4.17, 20.84], [4.12, 0.34, 20.86], [2.44, 0.34, 20.86], [1.09, 6.69, 21.16], [1.09, 8.43, 21.3], [4.12, 5.68, 21.41], [2.44, 5.68, 21.41], [0.25, 4.07, 22.03], [1.93, 4.07, 22.03], [3.28, 1.33, 22.14], [3.28, 3.06, 22.28], [0.25, 0.22, 22.59], [1.93, 0.22, 22.59], [1.09, 5.58, 22.6], [3.31, 7.16, 23.11], [1.07, 2.29, 23.52], [3.27, 0.29, 23.62], [1.14, 6.21, 24.21], [3.25, 4.19, 24.38], [1.14, 8.52, 24.7], [3.22, 0.93, 25.23], [4.18, 6.28, 25.22], [2.5, 6.26, 25.25], [1.08, 3.42, 25.64], [1.13, 5.17, 25.7], [4.09, 2.41, 25.85], [2.43, 2.44, 25.93], [0.17, 0.83, 26.42], [1.89, 0.82, 26.42], [3.3, 7.26, 26.53], [3.22, 9.0, 26.71], [0.34, 6.23, 26.91], [1.99, 6.16, 27.03], [1.05, 2.23, 27.16], [4.15, 4.09, 27.46], [0.87, 8.26, 27.69], [3.42, 6.16, 27.99], [1.23, 7.7, 41.17], [3.42, 0.03, 40.93], [3.42, 7.7, 38.8], [1.23, 0.04, 38.91], [1.17, 7.7, 36.53], [3.36, 0.03, 36.53], [2.83, 7.69, 34.33], [0.63, 0.05, 34.1], [0.59, 7.7, 31.97], [2.8, 0.05, 31.99], [2.85, 7.83, 29.73], [0.67, 0.07, 29.95], [1.23, 1.57, 41.17], [3.42, 3.1, 40.93], [3.42, 1.57, 38.8], [1.23, 3.1, 38.91], [1.17, 1.57, 36.53], [3.36, 3.1, 36.53], [2.85, 1.58, 34.35], [0.63, 3.11, 34.06], [0.61, 1.59, 31.92], [2.79, 3.06, 31.88], [3.01, 1.4, 28.6], [0.74, 2.86, 29.55], [1.23, 4.63, 41.17], [3.42, 6.16, 40.93], [3.42, 4.63, 38.8], [1.23, 6.17, 38.91], [1.17, 4.63, 36.53], [3.36, 6.16, 36.53], [2.82, 4.62, 34.29], [0.62, 6.14, 34.05], [0.55, 4.6, 31.85], [2.75, 6.17, 31.89], [2.61, 4.56, 29.66], [0.55, 6.14, 29.76]], "largest_force_eV_per_A": 0.036}, "notes_on_the_results": {"warnings": ["The slab of MgB₄ carries a field, by which its levels are put 0.28 eV lower at the interface than in its middle. The values are less sure for that.", "Alone, the slab of MgB₄ has states deep in its gap, as a face that isn't fully reconstructed does. Its bare levels, the dipole and the work may therefore be far from a real surface's, and so may the line-up where the crystals hardly bond."]}, "run_times": ["structure search with the learned potential PET-MAD and D3 (136 atoms): 492 s on 16 vCPUs (AMD EPYC).", "r²SCAN+rVV10 potentials and edges of a bulk crystal in our DFT code (20 atoms): 4 s on 16 vCPUs (AMD EPYC).", "HSE06 band edges of a bulk crystal in our DFT code (20 atoms): 6 s on 16 vCPUs (AMD EPYC).", "r²SCAN+rVV10 relaxation of a slab in our DFT code, 3 runs (36 to 136 atoms): 69 to 559 s each on 16 vCPUs (Intel Xeon).", "r²SCAN+rVV10 single point of a slab in our DFT code, 3 runs (36 to 136 atoms): 41 to 528 s each on 16 vCPUs (Intel Xeon)."]}